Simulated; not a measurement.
{"property": "energy of slip along a plane", "host": "MgO", "host_structure": "rock-salt", "slip": "slip by 1/6[-1 -1 2] on (1 1 1)", "series": ["The slip by 1/6[-1 -1 2] on (1 1 1) in rock-salt crystals", "Slip in rock-salt MgO"], "definition": "It's the generalised stacking-fault energy: the excess over the perfect crystal, for each unit of area, as the crystal above a plane slips on that below. Its highest value is the unstable fault energy, and isn't a dislocation's Peierls barrier. On the straight path the atoms and the cell relax only along the normal. No atom relaxes along the vector, and the plane keeps its smallest cell, so a lower route may exist.", "method": "r²SCAN, with plane waves and PAW, in a leaning periodic cell of 18 atoms with no vacuum, and one slip plane in its 22 Å. The learned potential PET-MAD mapped 77 shifts, up to 0.6 Å to either side of the straight path. It found no route over 4% lower, and r²SCAN's top fell by under 2% when it was shaken and freed sideways. The plane waves faded out smoothly about a cutoff of 540 eV, with Gaussian smearing of 0.05 eV, and energies are taken to zero width. It was relaxed on 9×9×1 k-points, and its energy is on 15×15×1. The DFT code's search for lower electronic states ran on each final structure, and included magnetic ones. HSE06, PBEsol and LDA repeated the highest points and the end as single points on r²SCAN's structures, at 510, 510 and 510 eV. The structures were scaled by 1.003 for PBEsol and 0.990 for LDA, which brings the pure host to that functional's own volume. HSE06 took the coarser mesh, and its energies add r²SCAN's change from that to the finer one. There is no spin–orbit coupling, and no vibration or temperature. Neighbours are listed out to 2.56 Å, or to 1.22 times the nearest one's distance if that is more.", "known_errors": "The energy of slip hasn't been checked against measurements. Cells half as long again moved six curves' tops by 0.3% on average. A search on a wider grid, with about four times the points, found no lower unbroken path for any of 20 curves drawn at random.", "geometry_r2SCAN": {"vector_in_the_printed_cells_ang": [-1.486, -0.858, 0.0], "its_length_ang": 1.716, "gap_between_the_atomic_planes_ang": 1.214}, "straight_path": {"highest_energy_mJ_per_m2": {"r2SCAN": 1690, "HSE06": 1672, "PBEsol": 1551, "LDA": 1641}, "agreement": "The methods agree on the sign. They span 139, or 8% of their mean size.", "its_share_of_the_vector": 0.94, "steepest_slope_r2SCAN_GPa": 17.16, "curve_r2SCAN": {"share_of_the_vector": [0.1, 0.2, 0.3, 0.4, 0.5, 0.6, 0.7, 0.8, 0.9, 0.94, 1.0], "energy_mJ_per_m2": [100, 334, 620, 910, 1176, 1397, 1559, 1654, 1688, 1690, 1689], "restoring_stress_GPa": [10.66, 15.77, 17.16, 16.41, 14.34, 11.27, 7.51, 3.62, 0.63, 0.01, 0.0], "expansion_along_the_normal_ang": [0.01, 0.05, 0.09, 0.13, 0.17, 0.2, 0.22, 0.24, 0.24, 0.24, 0.24], "gap_on_the_mesh_eV": [5.82, 5.59, 5.3, 5.04, 4.84, 4.73, 4.72, 4.79, 4.92, 4.96, 5.02], "shortest_distance_across_the_plane_ang": ["Mg–O 2.05", "Mg–O 2.02", "Mg–O 2.01", "Mg–O 2.01", "Mg–O 2.02", "Mg–O 2.03", "Mg–O 2.05", "Mg–O 2.08", "Mg–O 2.12", "Mg–O 2.14", "Mg–O 2.18"]}, "at_the_highest_point_r2SCAN": {"on_the_coarser_mesh_mJ_per_m2": 1690, "nearest_inequivalent_atoms": [{"element": "Mg", "height_ang": -3.17, "neighbours_ang": "6 O at 2.102", "bader_charge_e": 1.74}, {"element": "O", "height_ang": -1.95, "neighbours_ang": "3 Mg at 2.102, 3 Mg at 2.142", "bader_charge_e": -1.74}, {"element": "Mg", "height_ang": -0.67, "neighbours_ang": "5 O at 2.142, 1 O at 2.264, 1 Mg at 2.607", "bader_charge_e": 1.74}, {"element": "O", "height_ang": 0.67, "neighbours_ang": "3 Mg at 2.128, 2 Mg at 2.143, 1 Mg at 2.264", "bader_charge_e": -1.73}, {"element": "Mg", "height_ang": 1.93, "neighbours_ang": "3 O at 2.102, 3 O at 2.128", "bader_charge_e": 1.74}, {"element": "O", "height_ang": 3.14, "neighbours_ang": "6 Mg at 2.102", "bader_charge_e": -1.74}], "cell_ang": [[2.973, 0.0, 0.0], [1.486, 2.574, 0.0], [-1.397, -0.807, 22.086]], "atoms_ang": ["O 2.973 1.716 0.564", "Mg 1.486 0.858 1.775", "O 0.000 0.000 2.991", "Mg 2.973 1.716 4.202", "O 1.486 0.858 5.419", "Mg 0.000 0.000 6.630", "O 2.973 1.716 7.843", "Mg 1.486 0.858 9.124", "O 3.062 1.768 10.471", "Mg 1.576 0.910 11.728", "O 0.089 0.051 12.942", "Mg 3.062 1.768 14.153", "O 1.576 0.910 15.369", "Mg 0.089 0.051 16.580", "O 3.062 1.768 17.796", "Mg 1.576 0.910 19.007", "O 0.089 0.051 20.223", "Mg 3.062 1.768 21.434"]}}, "energy_at_the_straight_path's_end_mJ_per_m2": {"r2SCAN": 1689, "HSE06": 1671, "PBEsol": 1550, "LDA": 1638}, "perfect_crystal_r2SCAN": {"space_group": "Fm-3m (225)", "unstrained_cell_to_which_the_indices_refer": {"a_ang": 4.204, "b_ang": 4.204, "c_ang": 4.204, "alpha": 90.0, "beta": 90.0, "gamma": 90.0}, "bulk_modulus_at_fixed_shape_and_sites_GPa": 167, "unstrained_gap_eV": 5.69, "atoms": [{"element": "O", "neighbours_ang": "6 Mg at 2.102", "bader_charge_e": -1.74}, {"element": "Mg", "neighbours_ang": "6 O at 2.102", "bader_charge_e": 1.74}]}, "run_times": ["r²SCAN relaxation of the perfect crystal, in the DFT code (2 atoms): 7 s on 8 vCPUs (AMD EPYC).", "a search of paths of slip on the learned potential PET-MAD (10 atoms): 23 s on 16 vCPUs (AMD EPYC).", "r²SCAN single points of the perfect crystal, in the DFT code (18 atoms): 25 s on 8 vCPUs (Intel Xeon).", "r²SCAN relaxations and single points along a slip, in the DFT code, 3 runs (18 atoms): 81 to 434 s each on 16 vCPUs (AMD EPYC 9755, Intel Xeon).", "HSE06 single points on r²SCAN's structures, in the DFT code (18 atoms): 212 s on 16 vCPUs (AMD EPYC).", "PBEsol search for the perfect crystal's volume, in the DFT code (2 atoms): 7 s on 8 vCPUs (AMD EPYC 9755).", "PBEsol single points on r²SCAN's structures, in the DFT code (18 atoms): 50 s on 16 vCPUs (AMD EPYC).", "LDA search for the perfect crystal's volume, in the DFT code (2 atoms): 5 s on 8 vCPUs (AMD EPYC 9755).", "LDA single points on r²SCAN's structures, in the DFT code (18 atoms): 64 s on 16 vCPUs (Intel Xeon Platinum 8488C)."]}